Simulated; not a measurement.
{"formula": "FrCuScF6", "space_group": "Imma", "property": "refractive index and optical absorption", "method": {"name": "r²SCAN by independent particles, moved to HSE06's gap, without excitons, local fields, phonons or spin–orbit coupling", "program": "dft", "known_error": "We have no test on magnets, and in our tests on 54 other crystals with direct gaps over 1.2 eV, it missed the refractive index measured below the gap by 3% on average."}, "notes": ["The onsets share the error of HSE06's gap. In our tests on 44 magnetic insulators of 3d metals, HSE06 missed the measured gap, mostly an edge of absorption, by 0.7 eV on average, and was usually too wide.", "Coordinates of k are in the reciprocal axes of the conventional cell.", "The remaining notes are on the crystal's structure and ground state.", "Nearly all the compounds of Fr from which the hull is built are copies of like elements' compounds, so a missing competing phase is likelier than usual.", "r²SCAN can choose the wrong magnetic order, or give one to a crystal that really has none."], "caution": "Some of these results are doubtful; see the notes after them.", "values": {"refractive_index_at_long_wavelengths": 1.49, "electronic_permittivity": 2.21, "refractive_index_at_589_nm": 1.5, "refractive_index_at_589_nm_by_polarisation": {"along a": 1.53, "along b": 1.47, "along c": 1.49}, "birefringence_at_long_wavelengths": 0.056, "birefringence_at_589_nm": 0.061, "abbe_number": 79, "onset_of_direct_absorption_at_1_per_μm_eV": 4.66, "onset_above_band_gap_eV": 0.09, "onset_of_direct_absorption_at_10_per_μm_eV": 6.23, "direct_absorption_at_589_nm_per_μm": 0, "efficiency_of_an_ideal_solar_cell_0.5_μm_thick_by_direct_absorption_percent": 0.0}, "structure": {"cell": {"a": 7.195, "b": 7.713, "c": 10.841}, "sites": [["Fr", "4e", 0, 0.25, 0.6073], ["Cu", "4c", 0.25, 0.25, 0.25], ["Sc", "4a", 0, 0, 0], ["F", "4e", 0, 0.25, 0.3025], ["F", "4e", 0, 0.25, 0.9349], ["F", "16j", 0.2009, 0.0567, 0.1204]], "relaxed_in": "r²SCAN", "starting_structure": "a guess, made by putting other elements into another crystal's structure, with its cell estimated from like compounds, by learned potentials and a fit to DFT's volumes"}, "ground_state": {"method": "r²SCAN", "program": "dft", "energy_above_hull_meV_per_atom": 0, "magnetic_order": "antiferromagnetic"}, "notes_on_the_results": {"notes": ["Every transition is moved up by 3.43 eV, which makes the least direct gap 4.66 eV, as in HSE06. The band gap in HSE06 is 4.57 eV, and without phonons nothing is absorbed between the two.", "The transition across r²SCAN's least direct gap, at the zone-boundary point k = (0.5, 0, 0.5), is forbidden or nearly so: its Kane energy 2|p|²/m is under 0.01 eV. No transition at that point up to 3.0 eV higher has a mean Kane energy of 1 eV.", "The polarisations' onsets lie close together: their spread, from where one reaches 1 per μm to where all do, is 0.02 eV.", "Up to 12 eV, the mean ε₂, smoothed by 0.1 eV, has 6 peaks, of which the lowest in energy and the most prominent are 0.61 at 6.3 eV, 0.63 at 6.7 eV, 0.61 at 8.1 eV and 1.9 at 11.6 eV.", "The shift exceeds the gap that it corrects, so the strength of the absorption near the edge is uncertain. Where that absorption is strong, the index is uncertain too, even at long wavelengths. In a magnet one shift for all transitions is crude, and those within an ion's own shell, which colour many such crystals, are missing.", "The remaining notes are on the crystal's structure and ground state.", "Without a U, the gap in r²SCAN of a compound with moments on an open d shell can be several times too narrow."]}, "run_times": {"this_property": ["HSE06 single point with band energies (18 atoms, 3×3×3 k-mesh, bands at 5 k-points, spin-polarised): 48 s on 32 vCPUs (Intel Xeon).", "r²SCAN single point with independent-particle optics, 2 runs (18 atoms, 128 k-points, spin-polarised): 98 s (1 k-point for the optics, 35 empty bands) and 12 min (72 empty bands, k·p interpolation between the k-points) on 16 vCPUs (Intel Xeon).", "Together these used 4.0 vCPU-hours."]}}